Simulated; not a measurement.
{"property": "local vibrational modes of a defect", "host": "rutile GeO₂", "formula": "GeO2", "defect": "Si on a site of Ge paired with an interstitial H", "symbol": "Si_Ge–H_i", "charge": "+1", "space_group_of_the_host": "P4_2/mnm", "series": ["Local modes of an interstitial H paired with another defect, in rutile GeO₂", "Local modes of Si_Ge–H_i in rutile GeO₂, by charge", "Local modes of Si_Ge–H_i(+1) across hosts"], "method": "Every value is calculated by DFT, and not measured, in the plane-wave PAW program VASP 6.6.1, and is in the meta-GGA r²SCAN unless it's under another method's name. The cell has 84 sites, on the lattice of r²SCAN in our DFT code, with one mean-value k-point, a cutoff of 500 eV and the PAW files Ge_d, H_GW, O_GW_new and Si. Its charge has a uniform background, and its forces no correction for that. Each run began with a rough one in PBEsol, from neutral atoms, whose mismatch in charge can set off a BRMIX warning there. The form and spin that it starts from were the lowest at this charge in HSE06, in a search of many sites, shapes and spins in our DFT code, on an earlier build, in which this charge is stable for some Fermi levels. That leaves out states whose carrier spreads into the host's bands. Such a search misses a lower form in about 4% of cases. r²SCAN relaxed that start, and moved each light atom (H#1 and Si#2) by ±0.02 Å along three axes. The other force constants began as the perfect supercell's in r²SCAN, with guessed springs for new bonds. Those that a local mode needs were then calculated, by further moves along it, until at least 95% of it lay along calculated moves. That analysis is by our own code. To compare methods, the screened hybrid HSE06 and the GGAs PBEsol and RPBE were each set to relax the defect in that cell, and to move it there along the highest of those modes, up to three (only the highest of a degenerate set), allowing for a small change in their shape. All keep that one lattice. Each method's own would change its values. A stretch's anharmonic levels solve Schrödinger's equation on r²SCAN's curve along that mode alone. That leaves out its coupling to bends, rotation and the neighbours' own motion, which matters most for H between two atoms or in a strong hydrogen bond. There is no dispersion term, spin–orbit coupling, temperature or zero-point expansion of the lattice.", "lab_check": "For modes of H, r²SCAN passed a check against 43 measured lines, mostly stretches, in Si, Ge, III–V and II–VI compounds and oxides. Taking the anharmonic fundamental where one is given, it was 3.3% off on average and 12% at worst, and its changes between defects in one host were 15% off, with the right sign in all 61 that were over 3%. Ten of those stretches have only a harmonic value, which was 5% too high on average. With the same anharmonic shifts, HSE06 was about 4% off (mostly too high), PBEsol 6% (mostly too low) and RPBE 3%. For modes of heavier atoms, r²SCAN passed a check against 45 measured lines in semiconductors, with none in an oxide. It found no mode for one. Its harmonic values of the rest were 2.0% off on average and 9% at worst, and its changes between defects in one host were 8% off, with the right sign in 269 of the 270 that were over 3%. HSE06 was about 2% off, and PBEsol and RPBE 3 to 4% too low. Over both H and heavier atoms, 45 isotope shifts were 4.6% off. Most of the measured lines were read in abstracts, reviews and tables, and no mode in a gap of the host's bands was among them.", "known_error": "In 95 defects in oxides, nitrides and other crystals with wide gaps, a cell of about twice this size changed local modes by 0.5% on average and 2.6% at most, but for one that relaxed otherwise. A 2×2×2 k-mesh changed those of about 120 defects by 0.2% on average and 3% at most. Harder PAW files at 950 eV changed 115 defects' modes by 0.5% on average and 7% at most. Moving every atom changed three defects' by at most 0.2%. A mode near a band's edge can count as local in one cell and not in another, and one can be missed if it's weakly localised, above all in a gap, or if it lies mostly on a displaced neighbour. Under 1,000 cm⁻¹ HSE06's values, which come from its forces, are now and then rough. ", "definitions": "A local mode here lies outside the perfect crystal's phonon bands (over 1% above their top, or in a gap and 2.5% clear of them), and has at least 30% of its kinetic energy on the light atoms and their neighbours. The defect's other atoms may have modes of their own, which are given apart, and only where they were calculated and lie over 2% above the bands. The point group is that of the atoms within about 3 Å of the defect, to 0.05 Å. Modes that it makes degenerate are given as one, at their mean, since the cell's shape and its k-points can split them, and can lower the point group too. Wavenumbers are harmonic unless they're called anharmonic, and are for each element's commonest isotope. Whether a mode shows in infrared absorption or Raman scattering isn't calculated. A light atom's force constants and own wavenumbers are with every other atom held, along its three principal axes, and aren't lines of a spectrum. Its quartiles are those of the wavenumbers among which its kinetic energy along that axis is shared once all atoms move. Inside the host's bands these are rough, since they rest mostly on the perfect crystal's force constants, and are no sharp lines. A small v is a vacancy.", "notes": ["The perfect host's force constants were calculated with the PAW file Ge_d_GW in place of Ge_d."], "structure_in_r²SCAN": {"shape": "One H lies between the sites, with 1 O at 0.99 Å. One Si lies on a 6-fold site of Ge, with 6 O at 1.72 to 2.05 Å. Those two atoms are 2.26 Å apart.", "point_group": "Cs", "atoms_Å": {"H#1": "0.000 0.000 0.000", "Si#2": "2.193 -0.527 0.001", "O#3": "0.609 0.777 0.001", "O#4": "3.401 -1.745 -0.002", "O#5": "2.858 0.419 -1.333", "O#6": "2.858 0.422 1.335", "O#7": "1.246 -1.264 1.340", "O#8": "1.245 -1.265 -1.339", "O#9": "-0.986 -1.675 0.002", "O#10": "5.082 -3.484 -0.003"}, "largest_force_left_eV/Å": 0.008}, "electrons_in_r²SCAN": {"net_spin_μB": 0, "least_gap_within_one_spin_at_the_k_point_eV": 3.58, "energies_of_other_net_spins_above_it_unrelaxed_eV": {"2 μB": 3.55}}, "top_of_the_host's_phonon_bands_in_r²SCAN": "864 cm⁻¹, from the force constants of a perfect cell of 144 sites. Those lack the long-range field of the longest longitudinal optical waves, which may lie higher, or in a gap. Without that field a gap among the optical bands can also close, and a mode in it then isn't listed.", "local_modes": [{"r²SCAN_wavenumber_cm⁻¹": 3334, "degeneracy": 1, "lies": "286% above the host's phonon bands", "motion": "It mainly stretches O#3–H#1.", "shares_of_its_kinetic_energy": {"H#1": 0.94, "O#3": 0.06}, "moves_for_a_longest_of_1": {"H#1": "-0.64 -0.77 0.00", "O#3": "0.04 0.05 0.00"}, "changes_of_bonds_with_those_moves": {"H#1–O#3": 1.06}, "direction_of_H#1's_move": "90° from the c axis", "isotopes_in_r²SCAN": [{"change": "D in place of H at H#1", "wavenumber_cm⁻¹": 2428, "shift_cm⁻¹": -906.0, "ratio_of_H's_to_D's": 1.373}, {"change": "¹⁸O in place of ¹⁶O at O#3", "wavenumber_cm⁻¹": 3323, "shift_cm⁻¹": -10.9}], "anharmonic_in_r²SCAN": {"fundamental_cm⁻¹": "not given, as the stretch pulls on the neighbours too hard for one coordinate to describe it, which makes its harmonic value rough too", "change_in_O#3–H#1_in_Å_and_energy_in_eV": ["-0.263 2.867", "-0.131 0.476", "0.000 0.000", "0.131 0.240", "0.263 0.689", "0.394 1.110", "0.526 1.407"]}, "by_method_cm⁻¹": {"r²SCAN": 3334, "HSE06": 3422, "PBEsol": 3011, "RPBE": 3171}, "methods'_range_as_%_of_their_mean": 12.7}, {"r²SCAN_wavenumber_cm⁻¹": 1255, "degeneracy": 1, "lies": "45% above the host's phonon bands", "motion": "H#1 moves across its bond to O#3: a bend, or wag.", "shares_of_its_kinetic_energy": {"H#1": 0.96}, "moves_for_a_longest_of_1": {"H#1": "0.77 -0.63 -0.01"}, "direction_of_H#1's_move": "90° from the c axis", "isotopes_in_r²SCAN": [{"change": "D in place of H at H#1", "wavenumber_cm⁻¹": 920, "shift_cm⁻¹": -335.3, "ratio_of_H's_to_D's": 1.364}], "by_method_cm⁻¹": {"r²SCAN": 1255, "HSE06": 1245, "PBEsol": 1239, "RPBE": 1249}, "methods'_range_as_%_of_their_mean": 1.3}, {"r²SCAN_wavenumber_cm⁻¹": 960, "degeneracy": 1, "lies": "11% above the host's phonon bands", "motion": "H#1 moves across its bond to O#3: a bend, or wag.", "shares_of_its_kinetic_energy": {"H#1": 0.85, "O#3": 0.08}, "moves_for_a_longest_of_1": {"H#1": "0.01 -0.01 1.00", "O#3": "0.00 0.00 -0.08"}, "direction_of_H#1's_move": "0° from the c axis", "isotopes_in_r²SCAN": [{"change": "D in place of H at H#1", "no_value": "It then mixes with other modes, or no longer counts as local."}, {"change": "¹⁸O in place of ¹⁶O at O#3", "wavenumber_cm⁻¹": 956, "shift_cm⁻¹": -4.3}], "by_method_cm⁻¹": {"r²SCAN": 960, "HSE06": 960, "PBEsol": 951, "RPBE": 954}, "methods'_range_as_%_of_their_mean": 1.0}, {"r²SCAN_wavenumber_cm⁻¹": 885, "degeneracy": 1, "lies": "2% above the host's phonon bands, but so near them that the longest longitudinal optical waves, which the cell lacks, may reach it", "motion": "It's mostly a motion of other atoms, with under a tenth of its kinetic energy on H#1 and Si#2.", "shares_of_its_kinetic_energy": {"O#4": 0.55, "O#10": 0.15, "Si#2": 0.06}, "moves_for_a_longest_of_1": {"H#1": "-0.16 0.13 -0.01", "Si#2": "-0.17 0.18 0.00", "O#3": "-0.03 0.06 0.00", "O#4": "0.71 -0.71 0.00", "O#5": "0.10 0.13 -0.08", "O#6": "0.09 0.12 0.07", "O#7": "-0.13 -0.11 0.07", "O#8": "-0.13 -0.11 -0.06", "O#10": "-0.37 0.38 0.00"}, "changes_of_bonds_with_those_moves": {"Si#2–O#4": 1.25, "Si#2–O#5": 0.13, "Si#2–O#6": 0.13, "Si#2–O#7": 0.15, "Si#2–O#8": 0.14, "Si#2–O#3": -0.18}, "isotopes_in_r²SCAN": [{"change": "³⁰Si in place of ²⁸Si at Si#2", "wavenumber_cm⁻¹": 883, "shift_cm⁻¹": -1.7}, {"change": "¹⁸O in place of ¹⁶O at O#4", "no_value": "It then mixes with other modes, or no longer counts as local."}]}], "light_atoms_in_r²SCAN": [{"atom": "H#1", "neighbours_Å": {"O#3": 0.987}, "nearest_N_O_or_F_that_it_faces": "O#9, at 1.94 Å from it and 2.92 Å from O#3, with an angle of 172° at the H", "principal_axes": [{"axis": "-0.64 -0.77 0.00", "force_constant_eV/Å²": 38.8, "own_wavenumber_cm⁻¹": 3235, "quartiles_cm⁻¹": [3330, 3330, 3330]}, {"axis": "-0.77 0.64 0.01", "force_constant_eV/Å²": 5.64, "own_wavenumber_cm⁻¹": 1234, "quartiles_cm⁻¹": [1260, 1260, 1260]}, {"axis": "0.01 -0.01 1.00", "force_constant_eV/Å²": 3.08, "own_wavenumber_cm⁻¹": 912, "quartiles_cm⁻¹": [960, 960, 960]}], "harmonic_zero_point_energy_saved_by_D_meV": 95}, {"atom": "Si#2", "neighbours_Å": {"O#4": 1.715, "O#5": 1.765, "O#6": 1.768, "O#7": 1.798, "O#8": 1.8, "O#3": 2.052}, "principal_axes": [{"axis": "-0.01 -0.01 1.00", "force_constant_eV/Å²": 33.2, "own_wavenumber_cm⁻¹": 568, "quartiles_cm⁻¹": [490, 560, 660]}, {"axis": "0.95 0.30 0.01", "force_constant_eV/Å²": 25.3, "own_wavenumber_cm⁻¹": 496, "quartiles_cm⁻¹": [320, 410, 570]}, {"axis": "-0.30 0.95 0.01", "force_constant_eV/Å²": 24.5, "own_wavenumber_cm⁻¹": 488, "quartiles_cm⁻¹": [310, 420, 560]}]}], "bonds_by_method_Å": {"H#1–O#3": {"r²SCAN": 0.987, "HSE06": 0.983, "PBEsol": 1.013, "RPBE": 0.998}, "H#1···O#9": {"r²SCAN": 1.943, "HSE06": 1.956, "PBEsol": 1.846, "RPBE": 1.874}, "mean from Si#2 to O#4, O#5 and O#6": {"r²SCAN": 1.749, "HSE06": 1.75, "PBEsol": 1.755, "RPBE": 1.752}}, "host_crystal": {"primitive_cell_Å": ["0.0000 0.0000 2.8701", "4.4116 0.0000 0.0000", "0.0000 4.4116 0.0000"], "supercell_matrices": {"84 sites": [[3, -1, 0], [0, -2, -1], [-1, 1, -2]]}}, "run_times": ["r²SCAN relaxation, force constants and local modes, in VASP, in the small cell (85 atoms): 4,824 s on 16 vCPUs (AMD EPYC).", "HSE06 relaxation and displacements, in VASP, in the small cell (85 atoms): 2,392 s on 32 vCPUs (Intel Xeon).", "PBEsol relaxation and displacements, in VASP, in the small cell (85 atoms): 619 s on 16 vCPUs (AMD EPYC).", "RPBE relaxation and displacements, in VASP, in the small cell (85 atoms): 577 s on 16 vCPUs (Intel Xeon).", "r²SCAN single point at another spin, in VASP, in the small cell (85 atoms): 211 s on 16 vCPUs (AMD EPYC)."]}